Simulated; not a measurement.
{"title": "Ordered monolayers of R–PO(OH)₂ (R = benzyl) on bare Al(111)", "method": "Plane-wave PAW DFT in VASP 6.6.1, at 0 K with no vibrations. rev-vdW-DF2 relaxed the structures, and r²SCAN+rVV10, optB88-vdW and BEEF-vdW are single points on those. The three vdW-DFs use VASP's recommended PAW datasets at 500 eV, and r²SCAN+rVV10 harder ones at 600 eV. The single points have real-space projectors, a dipole correction and on a metal a finer mesh of k-points than the relaxations. Smearing is Gaussian, of 0.15 eV on a metal and otherwise 0.03, and energies are extrapolated to none. At each density, rigid molecules with extended chains were packed from random starts, the learned potential PET-MAD-S with D3 relaxed and varied the best of those, and DFT relaxed the lowest few. The free molecule is the lowest of up to four conformers, with its chain extended. A second search on the potential began from the lowest arrangements of the heads and their protons that it had found with ethyl tails.", "known_errors": "This kind of calculation missed our marks against measured monolayers, each of which was compared at its measured density, or else at the one with the lowest energy per molecule. For 33 layers the change of work function was off by 0.5 to 0.6 eV (69 to 87%, by the functional), mostly too negative, which is about as poor as guessing one value. Only 8 of those were measured from a clean face, and there rev-vdW-DF2 was off by 0.4 eV (56%). The tilts of 22 were off by 23° (109%), mostly too large. The thicknesses of 13 were off by 18%, and the densities of 18 by 19%, both mostly too small. The energies are unchecked. A second, harder search of 55 random layers found a packing over 0.1 eV lower for 3 of them, by up to 0.3 eV (16%). It moved their changes of work function, which depend strongly on the packing, by about 0.14 eV (12%) on average, and by up to 1.6 eV. Finer k-points moved 16 layers' energies by at most 0.02 eV (0.3% on average). The layer is a perfect crystal with at most three molecules in its cell, on a flat face. So small a cell can space the heads unevenly, which overstates a layer's crowding. A real layer has disordered chains, domains and pinholes, and may rebuild the face, as thiolates do on Cu, Ag and Au by binding adatoms. The search started from the stated form of the head, with acidic protons free to move, so another form may be lower. No barrier to forming the layer, or to its falling apart, was calculated. The energies leave out the entropy that a gas loses on binding, and any solvent, so they don't by themselves say which density forms. ", "face": {"name": "bare Al(111)", "made": "The slab was cut from the bulk crystal, with 4 atomic layers. The lowest 2 are held at the bulk's places. It keeps the lattice constants of r²SCAN+rVV10, and was relaxed again in each layer's own cell.", "known_error": "This slab is thin: in single points with six more planes, three layers bound 0.05 to 0.14 eV (3 to 4%) more weakly, and their changes of work function were up to 0.1 eV (8%) more negative."}, "molecule": {"formula": "C₇H₉O₃P", "smiles": "OP(=O)(O)Cc1ccccc1", "R": "benzyl"}, "equation": "R–PO(OH)₂ → RPO₃H* + ½ H₂", "notation": "* marks what is on the face, and a negative energy is downhill from the clean face and the gas. A tilt is from the face's normal, and the thickness runs from the clean face's highest atom to each molecule's highest, both other than H, and is averaged over the cell's molecules. The change of work function is that of the vacuum level over the face, against that under the slab.", "layers": [{"molecules_per_nm²": 4.84, "area_per_molecule_Å²": 20.7, "molecules_in_the_cell": 2, "k_points": "6×8", "energy_of_the_equation_per_molecule_eV": {"rev-vdW-DF2": -2.63, "r²SCAN+rVV10": -2.69, "optB88-vdW": -2.97, "BEEF-vdW": -2.08}, "energy_per_area_in_rev-vdW-DF2_eV_per_nm²": -12.7, "change_of_work_function_eV": {"rev-vdW-DF2": -1.69, "r²SCAN+rVV10": -1.8, "optB88-vdW": -1.65, "BEEF-vdW": -1.62}, "work_function_of_the_clean_slab_eV": {"rev-vdW-DF2": 4.24, "r²SCAN+rVV10": 4.16, "optB88-vdW": 4.21, "BEEF-vdW": 4.27}, "tilt_of_each_tail_degrees": [24, 30], "thickness_Å": 8.3, "each_molecule's_bonds_to_the_face_Å": ["O–Al 1.94, O–Al 1.99", "O–Al 1.90, O–Al 1.99"], "packings_relaxed_with_the_potential": 239, "DFT's_other_packings_above_it_eV_per_molecule": [0.01, 0.01, 0.02, 0.05]}, {"molecules_per_nm²": 4.15, "area_per_molecule_Å²": 24.1, "molecules_in_the_cell": 2, "k_points": "4×9", "energy_of_the_equation_per_molecule_eV": {"rev-vdW-DF2": -2.76, "r²SCAN+rVV10": -2.78, "optB88-vdW": -3.1, "BEEF-vdW": -2.38}, "energy_per_area_in_rev-vdW-DF2_eV_per_nm²": -11.5, "change_of_work_function_eV": {"rev-vdW-DF2": -1.61, "r²SCAN+rVV10": -1.72, "optB88-vdW": -1.58, "BEEF-vdW": -1.55}, "work_function_of_the_clean_slab_eV": {"rev-vdW-DF2": 4.23, "r²SCAN+rVV10": 4.15, "optB88-vdW": 4.21, "BEEF-vdW": 4.27}, "tilt_of_each_tail_degrees": [44, 26], "thickness_Å": 7.9, "each_molecule's_bonds_to_the_face_Å": ["O–Al 1.90, O–Al 2.00", "O–Al 1.90, O–Al 2.00"], "packings_relaxed_with_the_potential": 239, "DFT's_other_packings_above_it_eV_per_molecule": [0.01, 0.1]}, {"molecules_per_nm²": 3.63, "area_per_molecule_Å²": 27.6, "molecules_in_the_cell": 1, "k_points": "7×8", "energy_of_the_equation_per_molecule_eV": {"rev-vdW-DF2": -2.83, "r²SCAN+rVV10": -2.84, "optB88-vdW": -3.15, "BEEF-vdW": -2.49}, "energy_per_area_in_rev-vdW-DF2_eV_per_nm²": -10.3, "change_of_work_function_eV": {"rev-vdW-DF2": -1.48, "r²SCAN+rVV10": -1.58, "optB88-vdW": -1.46, "BEEF-vdW": -1.42}, "work_function_of_the_clean_slab_eV": {"rev-vdW-DF2": 4.25, "r²SCAN+rVV10": 4.17, "optB88-vdW": 4.23, "BEEF-vdW": 4.29}, "tilt_of_each_tail_degrees": [47], "thickness_Å": 7.5, "each_molecule's_bonds_to_the_face_Å": ["O–Al 1.92, O–Al 1.97"], "packings_relaxed_with_the_potential": 239, "DFT's_other_packings_above_it_eV_per_molecule": [0.08, 0.09, 0.12]}], "between_the_densities": {"molecules_per_nm²_with_the_lowest_energy_per_molecule": {"rev-vdW-DF2": 3.63, "r²SCAN+rVV10": 3.63, "optB88-vdW": 3.63, "BEEF-vdW": 3.63}, "one_density_is_within_0.05_eV_of_the_lowest_in_every_method": true, "energy_of_each_added_molecule_eV": {"from 3.63 to 4.15 per nm²": {"rev-vdW-DF2": -2.3, "r²SCAN+rVV10": -2.3, "optB88-vdW": -2.8, "BEEF-vdW": -1.6}, "from 4.15 to 4.84 per nm²": {"rev-vdW-DF2": -1.8, "r²SCAN+rVV10": -2.2, "optB88-vdW": -2.2, "BEEF-vdW": -0.3}}, "note": "An added molecule's energy is a small difference between two layers, which magnifies their errors several times."}, "structure_of_one_layer": {"molecules_per_nm²": 4.15, "cell_Å": [[-9.871, -2.442, 0.0], [0.0, -4.885, 0.0], [0.0, 0.0, 36.0]], "atoms_Å": ["Al -2.82 -3.26 1.00 held", "Al -1.41 -4.07 3.30 held", "Al -0.03 0.02 5.65", "Al -8.51 -3.27 7.89", "Al 0.00 -3.26 1.00 held", "Al -8.46 -6.51 3.30 held", "Al -7.05 -2.42 5.63", "Al -5.61 -3.25 8.08", "Al -1.41 -0.81 1.00 held", "Al 0.00 -1.63 3.30 held", "Al -8.47 -4.92 5.64", "Al -7.08 -5.72 8.27", "Al -7.05 -5.70 1.00 held", "Al -5.64 -1.63 3.30 held", "Al -4.26 -2.47 5.57", "Al -2.79 -3.35 7.82", "Al -8.46 -3.26 1.00 held", "Al -7.05 -4.07 3.30 held", "Al -5.69 -4.86 5.63", "Al -4.25 -5.75 7.82", "Al -5.64 -3.26 1.00 held", "Al -4.23 -4.07 3.30 held", "Al -2.80 -4.92 5.57", "Al -1.52 -0.88 8.39", "Al -4.23 -5.70 1.00 held", "Al -2.82 -1.63 3.30 held", "Al -1.36 -2.41 5.65", "Al -0.02 -3.33 8.28", "O -1.63 -1.14 10.38", "P -1.10 -2.45 11.02", "O -0.06 -3.19 10.17", "O -2.33 -3.44 11.29", "C -0.34 -2.10 12.62", "C -1.13 -1.36 13.66", "C -2.46 -1.66 13.96", "C -3.13 -0.98 14.99", "C -2.47 0.01 15.73", "C -1.14 0.31 15.44", "C -0.47 -0.37 14.42", "H -2.12 -4.38 11.03", "H 0.60 -1.57 12.38", "H -0.05 -3.11 12.99", "H -2.97 -2.44 13.40", "H -4.17 -1.22 15.22", "H -3.00 0.55 16.51", "H -0.63 1.10 16.00", "H 0.58 -0.16 14.20", "O -5.41 -8.35 9.96", "P -6.33 -9.12 10.90", "O -6.99 -10.36 10.25", "O -7.43 -8.08 11.44", "C -5.38 -9.68 12.34", "C -6.06 -9.55 13.67", "C -5.66 -8.54 14.56", "C -6.23 -8.42 15.82", "C -7.23 -9.31 16.22", "C -7.64 -10.31 15.35", "C -7.07 -10.43 14.08", "H -7.38 -7.19 10.99", "H -4.45 -9.08 12.31", "H -5.09 -10.72 12.12", "H -4.87 -7.85 14.24", "H -5.89 -7.63 16.50", "H -7.67 -9.23 17.22", "H -8.40 -11.03 15.67", "H -7.38 -11.25 13.41"]}, "run_times": ["rev-vdW-DF2 relaxation of a molecule in VASP, with the learned potential PET-MAD-S choosing the steps, 4 runs (20 atoms): 367 to 584 s each on 32 vCPUs (AMD EPYC).", "single points of a molecule in VASP, in rev-vdW-DF2, optB88-vdW, BEEF-vdW (20 atoms): 721 s on 32 vCPUs (AMD EPYC).", "single points of a molecule in VASP, in r²SCAN+rVV10 (20 atoms): 303 s on 32 vCPUs (AMD EPYC).", "rev-vdW-DF2 relaxation of a molecule in VASP, with the learned potential PET-MAD-S choosing the steps (2 atoms): 160 s on 8 vCPUs (AMD EPYC).", "single points of a molecule in VASP, in rev-vdW-DF2, optB88-vdW, BEEF-vdW (2 atoms): 206 s on 8 vCPUs (AMD EPYC).", "single points of a molecule in VASP, in r²SCAN+rVV10 (2 atoms): 183 s on 8 vCPUs (AMD EPYC).", "search over packings with the learned potential PET-MAD-S and D3, 12 runs (48 to 66 atoms): 287 to 555 s each on 32 vCPUs (AMD EPYC, Intel Xeon).", "rev-vdW-DF2 relaxation in VASP, with the learned potential PET-MAD-S choosing the steps, 9 runs (62 to 66 atoms): 883 to 2,510 s each on 32 vCPUs (AMD EPYC, Intel Xeon).", "rev-vdW-DF2 relaxation in VASP, with the learned potential PET-MAD-S choosing the steps, 13 runs (16 to 35 atoms): 280 to 1,222 s each on 16 vCPUs (AMD EPYC, Intel Xeon).", "single points in VASP, in rev-vdW-DF2, optB88-vdW, BEEF-vdW, 3 runs (62 to 66 atoms): 948 to 1,507 s each on 32 vCPUs (AMD EPYC).", "single points in VASP, in rev-vdW-DF2, optB88-vdW, BEEF-vdW, 7 runs (16 to 35 atoms): 394 to 882 s each on 16 vCPUs (AMD EPYC, Intel Xeon).", "single points in VASP, in r²SCAN+rVV10, 6 runs (16 to 66 atoms): 891 to 3,029 s each on 32 vCPUs (AMD EPYC, Intel Xeon).", "single points in VASP, in rev-vdW-DF2, with spin, 2 runs (62 to 66 atoms): 340 to 773 s each on 32 vCPUs (AMD EPYC).", "search over packings with the learned potential PET-MAD-S and D3, 6 runs (28 to 35 atoms): 154 to 512 s each on 16 vCPUs (AMD EPYC).", "single points in VASP, in rev-vdW-DF2, with spin (35 atoms): 410 s on 16 vCPUs (Intel Xeon)."]}